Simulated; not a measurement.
{"reaction": "MoHCp2(OH) + H2O → MoCp2(OH)2 + H2", "what": "Protolysis in the gas: the OH of H2O takes the place of H on Mo, and that leaves with its H.", "abbreviations": {"Cp": "cyclopentadienyl, C5H5"}, "about": "One reaction of two uncharged molecules in the gas. The first is a precursor for atomic layer or chemical vapour deposition, a fragment of one or the product of its earlier exchanges, and the other a co-reactant, etchant, by-product or radical that it may meet. Such reactions run where doses overlap, and are only analogues of those on a surface. The reaction was listed by rule, so the same pair may react faster in another way, and its molecules may never have been made. Each is taken as a monomer, though some, such as BH3 and many of Al's, dimerise. Formulas show which atoms are joined, and no multiple bonds.", "method": {"program": "PySCF 2.15.1, in Gaussian basis sets with density fitting. Elements beyond Kr have scalar-relativistic core potentials, and lighter ones no relativity.", "search": "The learned potential OrbMol-v2 searched each molecule's shapes, conformers and spins. It sought the path from random guesses with the bonds half made, and by drawing the free molecules together, and followed each saddle down on both sides. Isomers of one complex are taken to interconvert freely.", "structures": "The lowest few forms of each molecule and the lowest path's saddles were relaxed in ωB97X-D3(BJ), in def2-TZVP with def2-SVP on C and H. So were that path's intermediates, and the reactants' complex and the deepest one where the potential binds them by over 34 kJ/mol, in one whole spin. That functional also gave the harmonic vibrations (by finite differences), the dipoles, the Mayer bond orders and the Hirshfeld charges, whose free atoms are spherical, spin-restricted Hartree–Fock ones.", "energies": "Single points on those structures in def2-TZVPD, with no counterpoise correction. ωB97M-V is the main method, and each molecule has the spin that is lowest in it. Open shells are unrestricted, and so is a singlet saddle, pair's complex or molecule with a partly filled d shell, where ωB97X-D3(BJ) finds that lower. Those states were tested for stability only in that functional, from which the others start. The d⁰ molecules of Cr, Ru and Os were tested too, unless a doubt says otherwise, but are taken as open shells only where all four functionals prefer that by 8 kJ/mol or more, since exact exchange favours it. Other singlet molecules are restricted and untested. r²SCAN has no exact exchange, and usually puts barriers too low. Spin–orbit coupling is left out, but for the levels of free O, OH and halogen atoms, which are from separate first-order PBE0 runs in our DFT code.", "thermal_terms": "Ideal gases at 1 bar, of rigid rotors with unscaled harmonic vibrations, each in one conformer. The entropy of modes under about 100 cm⁻¹ is damped by Grimme's formula. All the methods share these terms.", "rates": "Transition-state theory from the free reactants over each saddle, with Eckart's tunnelling. That is in series with their meeting, as hard spheres 5 Å across, and with the products' parting, by detailed balance with such a meeting (or for a single product, with its falling apart at kT/h). They're forward rates, in the limit of high pressure, with any complex in a steady state. An error of 10 kJ/mol changes one eightfold at 300 °C. The shared entropies' error can be tenfold too, and isn't in the spread."}, "known_errors": ["Against measurements on small molecules, ωB97M-V missed three of our five marks. Its reaction enthalpies are off by 7 kJ/mol on average (8%) in 27 cases with no transition metal, which passed, and by 20 (24%) in 14 with one, which missed. Its 16 rates of abstraction are off threefold on average, which passed. Its 12 other rates are off twentyfold, and their changes between like cases by 106%, which missed. The worst are its only two of transition metals: Ti(NMe2)4 with NH3 is ten million times too slow, for no known reason, and Fe(CO)4 with H2, which changes spin, 20,000 times too fast. Its 20 activation energies are off by 7 kJ/mol (42%), which missed. In that order CCSD(T), which lacks that Ti case, is off by 6%, 16%, elevenfold, eightfold and 21%. Four more cases have no calculated rate. Nearly all the rates are of silanes and germanes, and none is of Mo, W, Ru, Rh or Ir, nor of an exchange between centres, a silylation, an addition to an oxo or a transfer of O.", "In 47 random cases with a rate, most of them small, a separate search from other random starts gave one over ten times higher in 1 (2%), by 300,000 times, and over ten times lower in 2.", "DFT refines only the potential's lowest saddle for a stage, unless that fails. "], "molecules": {"MoHCp2(OH)": {"spin": "singlet", "reacting_bonds": ["Mo–H 1.66 Å, order 0.84"], "charges_e": ["Mo +0.49"], "dipole_D": 2.47, "symmetry_number": 1}, "H2O": {"spin": "singlet", "reacting_bonds": ["H–O 0.96 Å, order 1.00"], "dipole_D": 2.05, "symmetry_number": 2}, "MoCp2(OH)2": {"spin": "singlet", "reacting_bonds": ["Mo–O 2.03 Å, order 0.86"], "charges_e": ["Mo +0.60"], "dipole_D": 3.98, "symmetry_number": 1}, "H2": {"spin": "singlet", "reacting_bonds": ["H–H 0.76 Å, order 1.00"], "dipole_D": 0.0, "symmetry_number": 2}}, "reaction_enthalpy_at_298_K_kJ_mol": {"ωB97M-V": 21.6, "PW6B95-D3(BJ)": 15.8, "PBE0-D3(BJ)": 26.8, "r²SCAN-D4": 3.7, "range": "23.1 kJ/mol, 136% of their mean size", "signs": "agree"}, "of_which_zero_point_kJ_mol": -11.7, "ωB97M-V_reaction_free_energy_at_1_bar_kJ_mol": {"100 °C": 32.8, "200 °C": 35.5, "300 °C": 37.9, "400 °C": 40.1}, "paths": [{"whole_spin": "singlet", "tries": 248, "path": "The lowest found. A lower one may exist.", "stages": [{"saddle_between": "the reactants' complex and the products' complex, by descents on the potential, whose saddle is like this one", "imaginary_mode_cm-1": "1166i", "enthalpy_over_the_free_reactants_at_298_K_kJ_mol": {"ωB97M-V": 190.7, "PW6B95-D3(BJ)": 196.7, "PBE0-D3(BJ)": 183.5, "r²SCAN-D4": 163.2, "range": "33.5 kJ/mol, 18% of their mean size", "signs": "agree"}, "of_which_zero_point_kJ_mol": -7.0, "entropy_at_298_K_J_mol_K": -138.1, "parting": ["Mo–H 1.83 Å, order 0.51", "H–O 1.28 Å, order 0.35"], "forming": ["Mo–O 2.08 Å, order 0.65", "H–H 1.00 Å, order 0.42"], "other_bonds_between_the_two": ["Mo–H 1.89 Å, order 0.23"], "charge_on_the_first_reactants_atoms_e": 0.08, "structure_Å": "Mo 0.00 0.00 0.00; C -2.60 1.27 1.28; H -2.32 1.12 2.33; C -3.86 1.29 0.80; H -4.78 1.14 1.38; C -3.81 1.54 -0.65; H -4.68 1.62 -1.30; C -2.51 1.66 -1.02; H -2.14 1.88 -2.02; C -1.64 1.44 0.16; H -0.91 2.27 0.33; C -1.21 -1.79 0.76; H -1.55 -1.83 1.79; C -1.95 -1.32 -0.34; H -2.96 -0.91 -0.29; C -1.13 -1.36 -1.49; H -1.43 -1.01 -2.48; C 0.15 -1.89 -1.13; H 0.98 -2.10 -1.81; C 0.10 -2.14 0.28; H 0.92 -2.53 0.89; H 0.19 0.82 -1.62; O 0.53 0.53 1.81; H -0.19 0.73 2.42; O 1.91 0.76 -0.26; H 2.06 1.32 0.52; H 1.09 0.97 -1.21"}], "lowest_complexes_found": [{"what": "the reactants' complex", "enthalpy_over_the_free_reactants_at_298_K_kJ_mol": {"ωB97M-V": -46.1, "PW6B95-D3(BJ)": -42.8, "PBE0-D3(BJ)": -44.6, "r²SCAN-D4": -43.7, "range": "3.3 kJ/mol, 7% of their mean size", "signs": "agree"}, "entropy_at_298_K_J_mol_K": -125.0, "parting": ["Mo–H 1.66 Å, order 0.84", "H–O 0.99 Å, order 0.96"], "forming": ["Mo–O 3.82 Å, order 0.03", "H–H 3.96 Å, order 0.00"], "charge_on_the_first_reactants_atoms_e": 0.11}]}], "rates": {"°C": [100, 200, 300, 400], "log10_rate_constant_cm3_per_molecule_and_s": {"ωB97M-V": [-39.9, -34.3, -30.6, -27.9], "PW6B95-D3(BJ)": [-40.7, -35.0, -31.1, -28.4], "PBE0-D3(BJ)": [-38.9, -33.5, -29.9, -27.4], "r²SCAN-D4": [-36.1, -31.3, -28.1, -25.8], "range": [4.6, 3.7, 3.0, 2.6]}, "ωB97M-V_log10_chance_per_collision": [-30.6, -25.1, -21.4, -18.8], "ωB97M-V_limited_at_300_°C_by": "a saddle", "ωB97M-V_tunnelling_factor_at_the_highest_saddle": [2.8, 1.8, 1.5, 1.3]}, "run_times": ["search over shapes, conformers and spins, with the learned potential OrbMol-v2, 3 runs (2 to 24 atoms): 12 to 254 s each on 4 vCPUs (AMD EPYC, Intel Xeon).", "ωB97X-D3(BJ) relaxations and vibrations, and single points in four functionals, in PySCF (24 atoms): 6,121 s on 8 vCPUs (AMD EPYC).", "ωB97X-D3(BJ) relaxations and vibrations, and single points in four functionals, in PySCF, 2 runs (2 to 3 atoms): 8 to 18 s each on 4 vCPUs (AMD EPYC).", "search over shapes, conformers and spins, with the learned potential OrbMol-v2 (25 atoms): 266 s on 16 vCPUs (AMD EPYC).", "ωB97X-D3(BJ) relaxations and vibrations, and single points in four functionals, in PySCF (25 atoms): 8,692 s on 16 vCPUs (AMD EPYC).", "search for a reaction's path, with the learned potential OrbMol-v2, 2 runs (27 atoms): 1,533 to 1,647 s each on 16 vCPUs (Intel Xeon).", "ωB97X-D3(BJ) saddle search and vibrations, and single points in four functionals, in PySCF (27 atoms): 3,049 s on 16 vCPUs (AMD EPYC).", "ωB97X-D3(BJ) relaxation of a complex, its vibrations, and single points in four functionals, in PySCF (27 atoms): 3,434 s on 16 vCPUs (AMD EPYC)."]}